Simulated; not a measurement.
{"reaction": "NbH3Cp2 + HI → NbH3CpI + CpH", "what": "Protolysis in the gas: the I of HI takes the place of Cp on Nb, and that leaves with its H.", "abbreviations": {"CpH": "cyclopentadiene, C5H6", "Cp": "cyclopentadienyl, C5H5"}, "about": "One reaction of two uncharged molecules in the gas. The first is a precursor for atomic layer or chemical vapour deposition, a fragment of one or the product of its earlier exchanges, and the other a co-reactant, etchant, by-product or radical that it may meet. Such reactions run where doses overlap, and are only analogues of those on a surface. The reaction was listed by rule, so the same pair may react faster in another way, and its molecules may never have been made. Each is taken as a monomer, though some, such as BH3 and many of Al's, dimerise. Formulas show which atoms are joined, and no multiple bonds.", "method": {"program": "PySCF 2.15.1, in Gaussian basis sets with density fitting. Elements beyond Kr have scalar-relativistic core potentials, and lighter ones no relativity.", "search": "The learned potential OrbMol-v2 searched each molecule's shapes, conformers and spins. It sought the path from random guesses with the bonds half made, and by drawing the free molecules together, and followed each saddle down on both sides. Isomers of one complex are taken to interconvert freely.", "structures": "The lowest few forms of each molecule and the lowest path's saddles were relaxed in ωB97X-D3(BJ), in def2-TZVP with def2-SVP on C and H. So were that path's intermediates, and the reactants' complex and the deepest one where the potential binds them by over 34 kJ/mol, in one whole spin. That functional also gave the harmonic vibrations (by finite differences), the dipoles, the Mayer bond orders and the Hirshfeld charges, whose free atoms are spherical, spin-restricted Hartree–Fock ones.", "energies": "Single points on those structures in def2-TZVPD, with no counterpoise correction. ωB97M-V is the main method, and each molecule has the spin that is lowest in it. Open shells are unrestricted, and so is a singlet saddle, pair's complex or molecule with a partly filled d shell, where ωB97X-D3(BJ) finds that lower. Those states were tested for stability only in that functional, from which the others start. The d⁰ molecules of Cr, Ru and Os were tested too, unless a doubt says otherwise, but are taken as open shells only where all four functionals prefer that by 8 kJ/mol or more, since exact exchange favours it. Other singlet molecules are restricted and untested. r²SCAN has no exact exchange, and usually puts barriers too low. Spin–orbit coupling is left out, but for the levels of free O, OH and halogen atoms, which are from separate first-order PBE0 runs in our DFT code.", "thermal_terms": "Ideal gases at 1 bar, of rigid rotors with unscaled harmonic vibrations, each in one conformer. The entropy of modes under about 100 cm⁻¹ is damped by Grimme's formula. All the methods share these terms.", "rates": "Transition-state theory from the free reactants over each saddle, with Eckart's tunnelling. That is in series with their meeting, as hard spheres 5 Å across, and with the products' parting, by detailed balance with such a meeting (or for a single product, with its falling apart at kT/h). They're forward rates, in the limit of high pressure, with any complex in a steady state. An error of 10 kJ/mol changes one eightfold at 300 °C. The shared entropies' error can be tenfold too, and isn't in the spread."}, "known_errors": ["Against measurements on small molecules, ωB97M-V missed three of our five marks. Its reaction enthalpies are off by 7 kJ/mol on average (8%) in 27 cases with no transition metal, which passed, and by 20 (24%) in 14 with one, which missed. Its 16 rates of abstraction are off threefold on average, which passed. Its 12 other rates are off twentyfold, and their changes between like cases by 106%, which missed. The worst are its only two of transition metals: Ti(NMe2)4 with NH3 is ten million times too slow, for no known reason, and Fe(CO)4 with H2, which changes spin, 20,000 times too fast. Its 20 activation energies are off by 7 kJ/mol (42%), which missed. In that order CCSD(T), which lacks that Ti case, is off by 6%, 16%, elevenfold, eightfold and 21%. Four more cases have no calculated rate. Nearly all the rates are of silanes and germanes, and none is of Mo, W, Ru, Rh or Ir, nor of an exchange between centres, a silylation, an addition to an oxo or a transfer of O.", "In 47 random cases with a rate, most of them small, a separate search from other random starts gave one over ten times higher in 1 (2%), by 300,000 times, and over ten times lower in 2.", "DFT refines only the potential's lowest saddle for a stage, unless that fails. "], "molecules": {"NbH3Cp2": {"spin": "singlet", "reacting_bonds": ["Nb–C 2.37 Å, order 0.43; summed over that group's 5 donor atoms, 2.02"], "charges_e": ["Nb +0.41"], "dipole_D": 2.47, "symmetry_number": 2}, "HI": {"spin": "singlet", "reacting_bonds": ["H–I 1.61 Å, order 0.99"], "dipole_D": 0.51, "symmetry_number": 1}, "NbH3CpI": {"spin": "singlet", "reacting_bonds": ["Nb–I 2.63 Å, order 1.05"], "charges_e": ["Nb +0.45"], "dipole_D": 3.84, "symmetry_number": 1}, "CpH": {"spin": "singlet", "reacting_bonds": ["H–C 1.11 Å, order 0.92"], "dipole_D": 0.49, "symmetry_number": 2}}, "reaction_enthalpy_at_298_K_kJ_mol": {"ωB97M-V": 92.7, "PW6B95-D3(BJ)": 94.8, "PBE0-D3(BJ)": 88.5, "r²SCAN-D4": 81.8, "range": "13.0 kJ/mol, 15% of their mean size", "signs": "agree"}, "of_which_zero_point_kJ_mol": 5.8, "reaction_entropy_at_298_K_J_mol_K": 55.4, "ωB97M-V_reaction_free_energy_at_1_bar_kJ_mol": {"100 °C": 72.2, "200 °C": 67.2, "300 °C": 62.3, "400 °C": 57.6}, "paths": [{"whole_spin": "singlet", "tries": 176, "path": "The lowest found. A lower one may exist.", "stages": [{"no_saddle_in_DFT": "The potential has one between the reactants' complex and an intermediate. DFT converged no saddle from it.", "electronic_energy_of_the_potentials_saddle_over_the_free_reactants_kJ_mol": {"ωB97M-V": 109.3, "PW6B95-D3(BJ)": 94.5, "PBE0-D3(BJ)": 86.8, "r²SCAN-D4": 80.1, "range": "29.2 kJ/mol, 32% of their mean size", "signs": "agree"}}, {"imaginary_mode_cm-1": "196i", "enthalpy_over_the_free_reactants_at_298_K_kJ_mol": {"ωB97M-V": 143.1, "PW6B95-D3(BJ)": 130.2, "PBE0-D3(BJ)": 124.7, "r²SCAN-D4": 124.5, "range": "18.6 kJ/mol, 14% of their mean size", "signs": "agree"}, "of_which_zero_point_kJ_mol": 12.5, "entropy_at_298_K_J_mol_K": -133.7, "parting": ["Nb–C 2.42 Å, order 0.41; summed over that group's 5 donor atoms, 1.38", "H–I 2.42 Å, order 0.17"], "forming": ["Nb–I 3.65 Å, order 0.33", "H–C 1.12 Å, order 0.82"], "charge_on_the_first_reactants_atoms_e": 0.51, "structure_Å": "Nb 0.00 0.00 0.00; C 0.54 1.14 1.98; H 1.29 0.74 2.66; C 0.76 2.03 0.89; H 1.71 2.47 0.60; C -0.50 2.28 0.27; H -0.68 2.96 -0.56; C -1.49 1.54 0.98; H -2.56 1.52 0.76; C -0.84 0.86 2.04; H -1.31 0.17 2.74; C 0.28 -1.24 -2.20; H 1.08 -0.94 -2.87; C -1.04 -0.60 -2.16; H -1.40 0.13 -2.88; C -1.78 -1.18 -1.14; H -2.82 -0.97 -0.90; C -1.00 -2.34 -0.57; H -1.46 -3.31 -0.80; C 0.34 -2.20 -1.23; H 1.20 -2.83 -0.98; H 1.44 0.54 -0.72; H 1.48 -0.63 0.60; H -0.03 0.95 -1.43; I 0.07 -2.39 2.76; H -0.91 -2.36 0.55"}], "lowest_complexes_found": [{"what": "the reactants' complex", "enthalpy_over_the_free_reactants_at_298_K_kJ_mol": {"ωB97M-V": -21.8, "PW6B95-D3(BJ)": -27.7, "PBE0-D3(BJ)": -33.1, "r²SCAN-D4": -31.0, "range": "11.3 kJ/mol, 40% of their mean size", "signs": "agree"}, "entropy_at_298_K_J_mol_K": -134.2, "parting": ["Nb–C 2.37 Å, order 0.44; summed over that group's 5 donor atoms, 2.08", "H–I 1.66 Å, order 0.82"], "forming": ["Nb–I 4.32 Å, order 0.07", "H–C 2.76 Å, order 0.00"], "charge_on_the_first_reactants_atoms_e": 0.07}]}], "rates": {"°C": [100, 200, 300, 400], "log10_rate_constant_cm3_per_molecule_and_s": {"ωB97M-V": [-33.5, -29.2, -26.3, -24.3], "PW6B95-D3(BJ)": [-31.7, -27.7, -25.1, -23.3], "PBE0-D3(BJ)": [-30.9, -27.1, -24.6, -22.9], "r²SCAN-D4": [-30.9, -27.1, -24.6, -22.9], "range": [2.6, 2.1, 1.7, 1.4]}, "ωB97M-V_log10_chance_per_collision": [-23.9, -19.6, -16.8, -14.8], "ωB97M-V_limited_at_300_°C_by": "a saddle", "ωB97M-V_tunnelling_factor_at_the_highest_saddle": [1.0, 1.0, 1.0, 1.0]}, "doubts": ["Some of these results are doubtful; see the notes after them."], "notes_on_the_results": {"doubts": ["A stage of the singlet path has no saddle in DFT, and its rate takes that stage to be no bottleneck."]}, "run_times": ["search over shapes, conformers and spins, with the learned potential OrbMol-v2, 4 runs (2 to 24 atoms): 7 to 170 s each on 4 vCPUs (AMD EPYC, Intel Xeon).", "ωB97X-D3(BJ) relaxations and vibrations, and single points in four functionals, in PySCF, 2 runs (15 to 24 atoms): 759 to 2,038 s each on 8 vCPUs (AMD EPYC).", "ωB97X-D3(BJ) relaxations and vibrations, and single points in four functionals, in PySCF, 2 runs (2 to 11 atoms): 11 to 154 s each on 4 vCPUs (AMD EPYC).", "search for a reaction's path, with the learned potential OrbMol-v2, 2 runs (26 atoms): 1,420 to 1,732 s each on 16 vCPUs (AMD EPYC).", "ωB97X-D3(BJ) saddle search and vibrations, and single points in four functionals, in PySCF, 2 runs (26 atoms): 2,431 to 19,247 s each on 16 vCPUs (AMD EPYC).", "ωB97X-D3(BJ) relaxation of a complex, its vibrations, and single points in four functionals, in PySCF, 2 runs (26 atoms): 3,138 to 4,750 s each on 16 vCPUs (AMD EPYC, Intel Xeon)."]}